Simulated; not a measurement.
{"material": "amorphous Ge₁₈Sb₁₂Se₇₀", "family": "chalcogenide glasses", "design": {"Ge": 18, "As": 0, "Sb": 12, "Si": 0, "Ga": 0, "chalcogens": {"Se": 100}}, "nominal_atomic_percent": {"Ge": 18, "Sb": 12, "Se": 70.0}, "method": "One small cell of this glass, which a learned potential quenched from the melt. r²SCAN-D3 in the DFT code relaxed the atoms without spin, in a cell whose volume the potential had set, and HSE06 was run on the result. A gap lies between a cell's highest filled and lowest empty levels at Γ. The gap without tail states leaves about four orbitals per hundred atoms out of each band. The formation energy is from the elements' crystals, with no correction. The quench is many orders of magnitude faster than any real melt's, and the glass has no hydrogen or pores, so a deposited film may be denser or lighter. This composition may crystallise or unmix when it is really melted. In tests r²SCAN-D3 lowered the potential's resting cells by 20 to 75 meV/atom, so the potential's structures are approximate.", "check_against_measurements": "None of these values has been checked against measurements.", "atoms_in_the_cell": {"Ge": 15, "Sb": 10, "Se": 58}, "shows_crystalline_order": false, "formation_energy_ev_per_atom": -0.153, "relaxation": {"converged": true, "steps": 22, "energy_change_ev": -2.512, "largest_force_left_ev_per_angstrom": 0.041}, "structure_from_the_learned_potential": {"cubic_cell_side_angstrom": 13.795, "positions_angstrom": {"Ge": [[9.236, 7.212, 6.397], [9.378, 4.836, 13.644], [0.864, 6.672, 3.277], [6.124, 3.117, 6.766], [0.89, 1.456, 0.244], [6.367, 8.605, 8.704], [9.898, 3.423, 6.185], [7.73, 13.032, 12.511], [4.719, 5.649, 7.996], [11.435, 0.827, 6.934], [5.754, 1.558, 11.984], [13.788, 13.0, 2.111], [4.014, 0.372, 5.353], [0.94, 13.634, 5.658], [4.018, 7.479, 1.462]], "Sb": [[7.652, 8.555, 0.273], [13.273, 9.584, 10.857], [3.556, 8.847, 11.792], [1.871, 3.471, 8.547], [12.86, 5.936, 9.454], [13.064, 4.955, 0.908], [2.611, 13.013, 11.814], [7.437, 13.392, 5.405], [9.791, 10.059, 9.942], [8.211, 9.296, 3.93]], "Se": [[10.517, 5.269, 1.833], [7.345, 10.952, 11.532], [13.736, 7.126, 11.578], [8.439, 7.375, 8.657], [6.293, 6.862, 1.714], [5.956, 3.805, 12.771], [7.791, 3.189, 5.05], [3.061, 5.492, 9.685], [10.993, 9.752, 12.216], [11.907, 9.002, 8.607], [7.767, 0.968, 10.851], [1.405, 7.001, 6.752], [10.445, 5.368, 10.308], [0.126, 8.049, 5.082], [5.565, 0.047, 3.613], [3.789, 1.349, 10.712], [4.799, 7.877, 7.146], [13.672, 3.562, 10.179], [13.67, 0.512, 7.715], [2.213, 13.592, 1.458], [7.611, 6.859, 4.756], [0.371, 0.524, 11.906], [11.355, 2.009, 4.893], [9.707, 12.943, 0.07], [13.778, 7.467, 1.251], [4.754, 10.409, 13.592], [5.792, 7.837, 10.869], [6.698, 10.956, 8.373], [10.442, 12.454, 7.126], [12.9, 11.191, 0.781], [1.765, 3.597, 0.092], [5.254, 0.951, 7.37], [4.278, 4.394, 6.003], [3.195, 6.659, 13.222], [2.814, 12.196, 5.942], [3.216, 6.34, 3.375], [0.888, 10.491, 13.206], [13.7, 4.513, 3.394], [10.541, 12.542, 9.497], [7.666, 3.287, 0.514], [10.812, 3.792, 12.006], [10.057, 2.269, 8.254], [8.563, 6.71, 12.454], [9.268, 12.499, 3.657], [10.112, 9.302, 5.694], [8.956, 0.309, 1.98], [10.965, 5.572, 6.254], [9.716, 8.868, 1.831], [6.639, 4.372, 8.717], [3.62, 9.79, 1.767], [2.119, 1.738, 4.815], [13.174, 12.426, 4.337], [5.822, 13.781, 13.762], [2.003, 12.156, 9.377], [6.359, 11.042, 6.016], [0.622, 4.784, 6.616], [12.708, 1.264, 1.567], [1.999, 9.841, 9.254]]}}, "structure_relaxed_by_dft": {"cubic_cell_side_angstrom": 13.795, "positions_angstrom": {"Ge": [[8.954, 7.308, 6.301], [9.475, 4.335, 13.72], [0.82, 6.532, 3.245], [5.837, 3.195, 6.813], [0.934, 1.665, 13.561], [6.497, 8.622, 8.911], [9.618, 3.559, 6.042], [7.73, 12.881, 12.547], [4.578, 5.728, 8.113], [11.363, 1.075, 6.653], [5.819, 1.438, 11.923], [13.626, 13.31, 1.712], [4.071, 0.35, 5.242], [0.971, 0.232, 5.318], [4.172, 7.661, 1.615]], "Sb": [[7.789, 8.187, 0.284], [13.195, 9.409, 11.143], [4.279, 9.539, 12.063], [1.742, 3.511, 8.668], [12.522, 5.795, 9.477], [13.102, 4.623, 0.953], [2.677, 13.013, 11.647], [7.53, 13.325, 5.604], [10.117, 10.346, 9.509], [7.984, 9.445, 3.949]], "Se": [[10.44, 4.738, 1.954], [7.576, 10.715, 11.701], [13.474, 6.902, 11.646], [8.526, 7.356, 8.669], [6.239, 6.517, 1.538], [5.916, 3.663, 12.743], [7.451, 3.325, 5.058], [2.832, 5.664, 9.686], [10.825, 10.096, 11.988], [12.475, 9.484, 8.674], [7.769, 0.697, 10.792], [1.241, 6.848, 6.844], [10.083, 4.677, 10.496], [0.042, 7.833, 5.11], [5.74, 13.618, 3.686], [3.816, 1.363, 10.684], [4.854, 7.964, 7.363], [13.565, 3.63, 10.376], [13.665, 0.994, 7.323], [2.062, 13.777, 1.132], [7.302, 6.984, 4.708], [0.454, 0.507, 11.503], [10.957, 2.186, 4.613], [9.697, 12.844, 0.156], [13.592, 7.245, 1.274], [6.059, 10.242, 0.506], [5.807, 7.72, 11.002], [6.672, 11.004, 8.692], [10.556, 12.643, 6.926], [13.072, 11.013, 1.053], [1.9, 3.712, 13.707], [5.108, 0.986, 7.32], [3.937, 4.477, 6.195], [3.067, 7.62, 13.316], [2.604, 12.389, 5.858], [3.202, 6.345, 3.299], [0.765, 10.578, 13.13], [13.785, 4.331, 3.437], [10.726, 12.895, 9.302], [7.495, 3.233, 0.609], [10.775, 3.061, 12.107], [9.974, 2.384, 8.099], [9.198, 6.199, 12.176], [9.327, 12.397, 3.834], [9.974, 9.341, 5.659], [9.218, 0.242, 2.089], [10.677, 5.671, 6.094], [9.575, 8.8, 1.975], [6.432, 4.329, 8.792], [4.603, 9.864, 2.365], [2.434, 1.898, 4.465], [13.021, 13.083, 4.023], [5.789, 13.642, 13.7], [2.332, 11.689, 9.373], [6.226, 11.118, 6.308], [0.247, 4.651, 6.838], [12.559, 1.509, 0.865], [2.099, 9.49, 10.145]]}}, "run_times": ["a learned potential's quench at 0.5 K/ps in LAMMPS, 4 melts to a run, 4 runs (400 atoms): 5,717 to 5,793 s each on 4 vCPUs (AMD EPYC).", "a learned potential's quench of 6 small cells in LAMMPS (80 atoms): 212 s on 4 vCPUs (AMD EPYC).", "r²SCAN-D3 relaxation, 6 runs (80 to 83 atoms): 244 to 611 s each on 16 vCPUs (AMD EPYC, Intel Xeon).", "r²SCAN-D3 single point, 6 runs (80 to 83 atoms): 11 to 27 s each on 16 vCPUs (AMD EPYC, Intel Xeon).", "HSE06 single point, 6 runs (80 to 83 atoms): 34 to 120 s each on 16 vCPUs (AMD EPYC, Intel Xeon)."]}